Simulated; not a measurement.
{"series": "Diffusion of O along grain boundaries of Co (fcc)", "what_changes": "the boundary", "about": "These values are gathered from the members' own records, and the series may have further members that aren't given here. A pair of members is compared in the methods that have both. The methods disagree on it if two put it in opposite orders, each by more than any stated margin, and it's otherwise too close to tell if one is within that margin. Signs are counted likewise. A percentage is null where the mean size is within the margin. Agreement between methods doesn't show that they're right.", "quantities": [{"quantity": "activation energy in the easiest direction, in eV", "methods_and_checks": ["Each activation energy counts from the lowest state in its own cell, so a boundary that binds the mover can have a higher one than the crystal and still carry more. H, B, C, N and O were made to travel only as interstitials. This sort missed its lab check, of activation energies in metals. Differences between guests in one metal were off by 0.41 eV, or 148% of their measured size. Differences between metals' self-diffusion were off by 0.50 eV, or 54% of their measured size. Most guests' measurements are of the triple product, which includes segregation, and were compared with the route's top over the guest in the perfect crystal. The median of three of our higher-energy boundaries stood for a polycrystal. Each was taken in its easiest direction, though a real polycrystal needs the harder ones too."], "members": [{"member": "Σ3 (111)[1-10] symmetric tilt boundary"}, {"member": "Σ11 (113)[1-10] symmetric tilt boundary"}, {"member": "Σ9 (221)[1-10] symmetric tilt boundary"}, {"member": "Σ5 (310)[001] symmetric tilt boundary"}]}, {"quantity": "segregation energy of the lowest state, in eV (negative where it's bound)", "methods_and_checks": ["Each activation energy counts from the lowest state in its own cell, so a boundary that binds the mover can have a higher one than the crystal and still carry more. H, B, C, N and O were made to travel only as interstitials. This sort missed its lab check, of activation energies in metals. Differences between guests in one metal were off by 0.41 eV, or 148% of their measured size. Differences between metals' self-diffusion were off by 0.50 eV, or 54% of their measured size. Most guests' measurements are of the triple product, which includes segregation, and were compared with the route's top over the guest in the perfect crystal. The median of three of our higher-energy boundaries stood for a polycrystal. Each was taken in its easiest direction, though a real polycrystal needs the harder ones too."], "members": [{"member": "Σ3 (111)[1-10] symmetric tilt boundary"}, {"member": "Σ11 (113)[1-10] symmetric tilt boundary"}, {"member": "Σ9 (221)[1-10] symmetric tilt boundary"}, {"member": "Σ5 (310)[001] symmetric tilt boundary"}]}, {"quantity": "activation energy in the easiest direction less the perfect crystal's, in eV", "methods_and_checks": ["Each activation energy counts from the lowest state in its own cell, so a boundary that binds the mover can have a higher one than the crystal and still carry more. H, B, C, N and O were made to travel only as interstitials. This sort missed its lab check, of activation energies in metals. Differences between guests in one metal were off by 0.41 eV, or 148% of their measured size. Differences between metals' self-diffusion were off by 0.50 eV, or 54% of their measured size. Most guests' measurements are of the triple product, which includes segregation, and were compared with the route's top over the guest in the perfect crystal. The median of three of our higher-energy boundaries stood for a polycrystal. Each was taken in its easiest direction, though a real polycrystal needs the harder ones too."], "members": [{"member": "Σ3 (111)[1-10] symmetric tilt boundary"}, {"member": "Σ11 (113)[1-10] symmetric tilt boundary"}, {"member": "Σ9 (221)[1-10] symmetric tilt boundary"}, {"member": "Σ5 (310)[001] symmetric tilt boundary"}]}, {"quantity": "activation energy of that mover's dilute flux in the easiest direction less the perfect crystal's, in eV (with the segregation energy counted)", "methods_and_checks": ["Each activation energy counts from the lowest state in its own cell, so a boundary that binds the mover can have a higher one than the crystal and still carry more. H, B, C, N and O were made to travel only as interstitials. This sort missed its lab check, of activation energies in metals. Differences between guests in one metal were off by 0.41 eV, or 148% of their measured size. Differences between metals' self-diffusion were off by 0.50 eV, or 54% of their measured size. Most guests' measurements are of the triple product, which includes segregation, and were compared with the route's top over the guest in the perfect crystal. The median of three of our higher-energy boundaries stood for a polycrystal. Each was taken in its easiest direction, though a real polycrystal needs the harder ones too."], "members": [{"member": "Σ3 (111)[1-10] symmetric tilt boundary"}, {"member": "Σ11 (113)[1-10] symmetric tilt boundary"}, {"member": "Σ9 (221)[1-10] symmetric tilt boundary"}, {"member": "Σ5 (310)[001] symmetric tilt boundary"}]}]}